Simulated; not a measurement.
{"material": "P-3m1 SrMg₂N₂(0001) on P-3m1 SrZn₂P₂(0001)", "family": "junctions of semiconductors and insulators", "design": {"substrate": "SrZn2P2", "film": "SrMg2N2", "fit": 1}, "method": "One abrupt interface between two stoichiometric slabs in vacuum, at 0 K, with the film strained to the substrate. Indices are on the axes of each space group's standard setting. Each crystal was relaxed beforehand in r²SCAN+rVV10 in VASP. The learned potential PET-MAD ranked its faces and endings, and with D3 chose the arrangement, and but for magnetic metals and some other magnets set the film's thinning and inner displacements and each slab's far face, which DFT holds as they are. r²SCAN+rVV10 in our DFT code (PAW, 480 eV, dipole correction) relaxed up to 6 Å on each side of the interface, and the same atoms of each slab alone, for up to three pairs of endings. The values are those of the pair with the highest work of separation less the cost of its two cuts, which is the potential's less what the bare slabs gain in DFT. Band edges are those of the unstrained bulk crystals in HSE06, plus any spin–orbit shift from r²SCAN in VASP, lined up by the atoms' potentials in each slab's middle, and followed to the interface along any field there.", "check_against_measurements": {"summary": "The valence offsets were compared with published measurements on 103 pairs, whatever face was measured, and the conduction offsets on 40, many of them derived from measured gaps. They were 0.91 and 0.93 eV off (root mean square). Half of the valence offsets were within 0.38 eV, but 19 missed by over 1 eV, and the worst by 3.9 eV. Sorted afterwards, those with a face that is said to be made neutral by a partly filled plane, or with a warning of a field, did no better than predicting no change, and those with a gap of over 6 eV were about 1.2 eV off. The work and the dipole are unchecked. About a fifth of the library was added after this comparison: most of its magnets, ordered alloys and semimetals, every crystal of over 24 atoms, and those with Pr, Nd or a noble gas.", "properties": {"valence offset": {"bar": "missed, with a mean error in a change of 0.92 eV, against a bar of 0.35 and 1.76 for predicting no change", "least_change_taken_as_resolved": "0.95 eV"}, "conduction offset": {"bar": "missed, with a mean error in a change of 0.70 eV, against a bar of 0.35 and 1.42 for predicting no change", "least_change_taken_as_resolved": "0.95 eV"}}}, "warnings": ["Nothing tests how far the two crystals would react in time, or whether this interface could be grown. Other faces, endings or oxygen contents can give very different values."], "caution": "Some of these results are doubtful; see the notes after them.", "substrate": {"formula": "SrZn2P2", "space_group": "P-3m1", "lattice_lengths_A": [4.068, 4.068, 7.079], "face": "(0001)", "cells_in_the_ending": 1, "outer_planes_before_relaxing": "Zn, P at 0.7 Å, Sr at 2.6 Å", "on_the_relaxed_bare_face": "each element's outermost atom lies at a depth of 0.0 Å for Zn, 0.3 Å for P and 2.4 Å for Sr", "hse06_gap_eV": 1.45, "r2scan_rvv10_gap_without_spin_orbit_coupling_eV": 1.05, "spin_orbit_coupling_included": true, "bare_ionisation_energy_eV": 5.01, "bare_electron_affinity_eV": 3.56}, "film": {"formula": "SrMg2N2", "space_group": "P-3m1", "lattice_lengths_A": [3.603, 3.603, 6.334], "face": "(0001)", "cells_in_the_ending": 1, "outer_planes_before_relaxing": "Mg, N at 0.6 Å, Sr at 2.3 Å", "on_the_relaxed_bare_face": "each element's outermost atom lies at a depth of 0.0 Å for Mg, 0.6 Å for N and 2.4 Å for Sr", "note": "The lattice lengths are the unstrained crystal's, and the bare levels the strained film's.", "hse06_gap_eV": 2.95, "r2scan_rvv10_gap_without_spin_orbit_coupling_eV": 2.42, "spin_orbit_coupling_included": true, "bare_ionisation_energy_eV": 3.76, "bare_electron_affinity_eV": 0.81}, "fit": "4 cells of SrMg₂N₂(0001) on 3 of SrZn₂P₂(0001), with [2-1-10] along [1-100], in 43.0 Å² and 120 atoms; the film is strained by −2.2% and −2.2% in the plane and +1.4% along its normal", "values": {"valence_offset_eV": -0.46, "conduction_offset_eV": 1.04, "work_of_separation_J_per_m2": 0.94, "shortest_distance_across_A": 2.0, "interface_dipole_eV": -1.71, "alignment": "straddling (type I), with the lower conduction edge in SrZn₂P₂ and the higher valence edge in SrZn₂P₂"}, "standard_errors": {}, "definitions": {"valence_offset_eV": "The film's valence edge less the substrate's.", "conduction_offset_eV": "The film's conduction edge less the substrate's.", "work_of_separation_J_per_m2": "The energy to part the interface into two relaxed slabs, with the film still strained.", "shortest_distance_across_A": "The shortest distance between an atom of the substrate and one of the film.", "interface_dipole_eV": "How far joining raises the film's levels against the substrate's, from where a common vacuum level puts them."}, "search": ["the learned potential PET-MAD, with D3's dispersion, relaxed 32 placings, and has a work of separation of 1.12 J/m² for this one", "SrZn₂P₂ ends, before relaxing and in one cell of its face, in Zn, P at 0.7 Å, Sr at 2.6 Å", "SrMg₂N₂ ends, before relaxing and in one cell of its face, in Mg, N at 0.6 Å, Sr at 2.3 Å"], "other_endings": [], "bonding": "shortest distance across 2.00 Å (N–Zn, the film's atom first); contacts within 1.17 times their covalent radii and 0.7 Å of both atoms' shortest: N–Zn 4.7 per nm² at 2.00–2.17 Å, Mg–Zn 9.3 per nm² at 2.55–2.78 Å, Mg–P 4.7 per nm² at 2.75–2.76 Å", "structure": {"cell_A": [[0.0, 7.046, 0.0], [-6.102, -3.523, 0.0], [0.0, 0.0, 60.48]], "symbols": "Zn P Sr P Zn Zn P Sr P Zn Zn P Sr P Zn Zn P Sr P Zn Zn P Sr P Zn Zn P Sr P Zn Zn P Sr P Zn Zn P Sr P Zn Zn P Sr P Zn Zn P Sr P Zn Zn P Sr P Zn Zn P Sr P Zn Mg N Sr N Mg Mg N Sr N Mg Mg N Sr N Mg Mg N Sr N Mg Mg N Sr N Mg Mg N Sr N Mg Mg N Sr N Mg Mg N Sr N Mg Mg N Sr N Mg Mg N Sr N Mg Mg N Sr N Mg Mg N Sr N Mg", "substrate_atoms": 60, "positions_from_the_learned_potential_A": [[-2.04, 1.18, 7.33], [-4.07, 2.35, 7.67], [-4.07, 0.0, 9.74], [-2.03, 1.17, 11.68], [-4.07, 2.35, 12.34], [-2.03, 1.17, 14.18], [-4.07, 2.35, 14.85], [-4.07, 0.0, 16.8], [-2.03, 1.17, 18.75], [-4.07, 2.35, 19.42], [-2.03, 1.17, 21.26], [-4.07, 2.35, 21.93], [-4.07, 0.0, 23.88], [-2.03, 1.17, 25.83], [-4.07, 2.35, 26.5], [-2.03, 1.17, 28.34], [-4.07, 2.35, 29.0], [-4.14, 0.09, 30.96], [-2.04, 1.14, 32.92], [-3.14, 3.03, 33.93], [-4.07, -2.35, 7.33], [-0.0, 2.35, 7.67], [-0.0, 0.0, 9.74], [-4.07, -2.35, 11.68], [-0.0, 2.35, 12.34], [-4.07, -2.35, 14.18], [-0.0, 2.35, 14.85], [0.0, 0.0, 16.8], [-4.07, -2.35, 18.75], [-0.0, 2.35, 19.42], [-4.07, -2.35, 21.26], [-0.0, 2.35, 21.93], [0.0, 0.0, 23.88], [-4.07, -2.35, 25.83], [-0.0, 2.35, 26.5], [-4.07, -2.35, 28.34], [-6.1, -1.19, 29.0], [-6.08, 3.49, 30.97], [-4.09, -2.26, 32.75], [-0.04, 2.1, 33.73], [-0.0, 4.7, 7.33], [-2.04, -1.17, 7.67], [-2.04, 3.52, 9.74], [-0.0, 4.7, 11.68], [-2.03, 5.87, 12.34], [-0.0, 4.7, 14.18], [-2.03, 5.87, 14.85], [-2.03, 3.52, 16.8], [-0.0, 4.7, 18.75], [-2.03, 5.87, 19.42], [-0.0, 4.7, 21.26], [-2.03, 5.87, 21.93], [-2.03, 3.52, 23.88], [-0.0, 4.7, 25.83], [-2.03, 5.87, 26.5], [-0.0, 4.7, 28.34], [-2.04, -1.17, 29.03], [-2.01, 3.47, 30.9], [-0.06, 4.6, 33.1], [-2.06, 5.83, 33.15], [-0.11, 1.77, 53.15], [-1.13, 3.53, 52.55], [-2.14, 1.78, 50.77], [-0.11, 1.77, 48.95], [-1.13, 3.53, 48.4], [-0.11, 1.77, 46.71], [-1.13, 3.53, 46.15], [-2.15, 1.77, 44.35], [-0.11, 1.77, 42.55], [-1.13, 3.53, 41.98], [-0.13, 1.76, 40.3], [-1.13, 3.52, 39.75], [-2.17, 1.77, 37.85], [-0.07, 1.83, 35.88], [-1.04, 3.74, 35.53], [-0.11, 5.29, 53.15], [-1.13, 0.01, 52.55], [-2.14, 5.3, 50.77], [-0.11, 5.29, 48.95], [-1.13, 0.01, 48.4], [-0.11, 5.3, 46.71], [-1.13, 0.01, 46.15], [-2.15, 5.3, 44.35], [-0.11, 5.29, 42.55], [-1.13, 0.01, 41.98], [-0.11, 5.3, 40.27], [-1.13, 0.01, 39.72], [-2.15, 5.32, 37.99], [-0.14, 5.32, 36.49], [-1.16, 0.0, 35.5], [-3.16, 0.01, 53.15], [-4.18, 1.77, 52.55], [-5.19, 0.02, 50.77], [-3.16, 0.01, 48.95], [-4.18, 1.77, 48.4], [-3.16, 0.01, 46.71], [-4.18, 1.77, 46.15], [-5.2, 0.01, 44.35], [-3.16, 0.01, 42.55], [-4.18, 1.77, 41.98], [-3.16, 0.02, 40.29], [-4.17, 1.78, 39.72], [-5.21, -0.03, 38.0], [-3.18, -0.06, 36.32], [-4.41, 1.47, 35.5], [-3.16, 3.53, 53.15], [-4.18, -1.75, 52.55], [-5.19, 3.54, 50.77], [-3.16, 3.53, 48.95], [-4.18, -1.75, 48.4], [-3.16, 3.53, 46.71], [-4.18, -1.75, 46.15], [-5.2, 3.53, 44.35], [-3.16, 3.53, 42.55], [-4.18, -1.75, 41.98], [-3.17, 3.53, 40.3], [-4.19, -1.75, 39.77], [-5.17, 3.54, 37.88], [-3.17, 3.4, 35.89], [-4.08, -1.74, 35.45]], "relaxed_positions_A": [[-2.04, 1.18, 7.33], [-4.07, 2.35, 7.67], [-4.07, 0.0, 9.74], [-2.03, 1.17, 11.68], [-4.07, 2.35, 12.34], [-2.03, 1.17, 14.18], [-4.07, 2.35, 14.85], [-4.07, 0.0, 16.8], [-2.03, 1.17, 18.75], [-4.07, 2.35, 19.42], [-2.03, 1.17, 21.26], [-4.07, 2.35, 21.93], [-4.07, 0.0, 23.88], [-2.03, 1.17, 25.83], [-4.07, 2.35, 26.5], [-2.03, 1.17, 28.34], [-4.07, 2.36, 29.0], [-4.14, 0.09, 30.97], [-2.03, 1.16, 32.91], [-3.14, 3.02, 33.94], [-4.07, -2.35, 7.33], [-0.0, 2.35, 7.67], [-0.0, 0.0, 9.74], [-4.07, -2.35, 11.68], [0.0, 2.35, 12.34], [-4.07, -2.35, 14.18], [0.0, 2.35, 14.85], [0.0, 0.0, 16.8], [-4.07, -2.35, 18.75], [0.0, 2.35, 19.42], [-4.07, -2.35, 21.26], [0.0, 2.35, 21.93], [0.0, 0.0, 23.88], [-4.07, -2.35, 25.83], [0.0, 2.35, 26.5], [-4.07, -2.35, 28.34], [-6.1, -1.18, 29.0], [-6.08, 3.5, 30.97], [-4.09, -2.25, 32.78], [-0.04, 2.1, 33.76], [-0.0, 4.7, 7.33], [-2.04, -1.17, 7.67], [-2.04, 3.52, 9.74], [-0.0, 4.7, 11.68], [-2.03, 5.87, 12.34], [0.0, 4.7, 14.18], [-2.03, 5.87, 14.85], [-2.03, 3.52, 16.8], [0.0, 4.7, 18.75], [-2.03, 5.87, 19.42], [0.0, 4.7, 21.26], [-2.03, 5.87, 21.93], [-2.03, 3.52, 23.88], [0.0, 4.7, 25.83], [-2.03, 5.87, 26.5], [0.0, 4.7, 28.34], [-2.04, -1.17, 29.02], [-2.01, 3.49, 30.9], [-0.07, 4.62, 33.14], [-2.07, 5.86, 33.19], [-0.1, 1.76, 53.19], [-1.12, 3.52, 52.59], [-2.13, 1.76, 50.8], [-0.1, 1.76, 48.99], [-1.12, 3.52, 48.44], [-0.1, 1.76, 46.75], [-1.12, 3.52, 46.18], [-2.14, 1.76, 44.38], [-0.1, 1.76, 42.58], [-1.12, 3.52, 42.02], [-0.12, 1.75, 40.33], [-1.13, 3.51, 39.77], [-2.16, 1.76, 37.88], [-0.06, 1.83, 35.91], [-1.05, 3.72, 35.57], [-0.1, 5.28, 53.19], [-1.12, -0.01, 52.59], [-2.13, 5.29, 50.8], [-0.1, 5.28, 48.99], [-1.12, -0.01, 48.44], [-0.1, 5.28, 46.75], [-1.12, -0.0, 46.18], [-2.14, 5.28, 44.38], [-0.1, 5.28, 42.58], [-1.12, -0.01, 42.02], [-0.1, 5.29, 40.3], [-1.12, 0.0, 39.74], [-2.14, 5.31, 38.03], [-0.13, 5.31, 36.52], [-1.14, -0.01, 35.53], [-3.15, -0.01, 53.19], [-4.17, 1.75, 52.59], [-5.18, 0.0, 50.8], [-3.15, -0.01, 48.99], [-4.17, 1.76, 48.44], [-3.15, -0.0, 46.75], [-4.17, 1.76, 46.18], [-5.19, -0.0, 44.38], [-3.16, -0.01, 42.58], [-4.17, 1.76, 42.02], [-3.15, 0.01, 40.32], [-4.16, 1.76, 39.73], [-5.2, -0.04, 38.02], [-3.16, -0.08, 36.32], [-4.4, 1.46, 35.53], [-3.15, 3.52, 53.19], [-4.17, -1.77, 52.59], [-5.18, 3.52, 50.8], [-3.15, 3.52, 48.99], [-4.17, -1.77, 48.44], [-3.15, 3.52, 46.75], [-4.17, -1.77, 46.18], [-5.19, 3.52, 44.38], [-3.16, 3.52, 42.58], [-4.17, -1.77, 42.02], [-3.16, 3.51, 40.33], [-4.18, -1.77, 39.79], [-5.16, 3.52, 37.92], [-3.16, 3.38, 35.91], [-4.08, -1.76, 35.48]], "largest_force_eV_per_A": 0.053}, "notes_on_the_results": {"warnings": ["The joined cell has rearranged, moving an atom of Zn in SrZn₂P₂ by 1.2 Å, and another search could end elsewhere."]}, "run_times": ["structure search with the learned potential PET-MAD and D3 (120 atoms): 179 s on 16 vCPUs (AMD EPYC).", "r²SCAN+rVV10 potentials and edges of a bulk crystal in our DFT code, 2 runs (5 atoms): 5 to 6 s each on 16 vCPUs (AMD EPYC).", "HSE06 band edges of a bulk crystal in our DFT code, 2 runs (5 atoms): 9 to 10 s each on 16 vCPUs (Intel Xeon).", "r²SCAN+rVV10 relaxation of a slab in our DFT code, 3 runs (60 to 120 atoms): 38 to 574 s each on 16 vCPUs (AMD EPYC, Intel Xeon).", "r²SCAN+rVV10 single point of a slab in our DFT code, 3 runs (60 to 120 atoms): 60 to 184 s each on 16 vCPUs (Intel Xeon)."]}